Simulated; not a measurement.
{"series": "Ideal strengths of B20 RhSi", "what_changes": "the load", "about": "These values are gathered from the members' own records, and the series may have further members that aren't given here. A pair of members is compared in the methods that have both. The methods disagree on it if two put it in opposite orders, each by more than any stated margin, and it's otherwise too close to tell if one is within that margin. Signs are counted likewise. A percentage is null where the mean size is within the margin. Agreement between methods doesn't show that they're right.", "quantities": [{"quantity": "the peak stress, in GPa", "methods_and_checks": [{"for": ["tension along [1 0 0]", "tension along [1 1 0]", "tension along [1 1 1]"], "about": "The ideal strength is the first peak of the true stress against the engineering strain, along a path that keeps the cell's periodicity and the symmetry that the load leaves. It is an upper bound for a crystal with no defects, and real ones usually fail far below it. Each functional followed its own path in VASP 6.6.1 (a patched build). On the cases calculated so far, the main method missed its check against published measurements, most of them taken from abstracts or at second hand: the limit in tension should be at least the strength of the best whiskers, nanowires and sheets, and was 2.4 times that at the median of 31 axes. But it was over 10% below in 5, mostly fcc metals along [1 1 0], whose measurements are themselves doubtful. Over all, the order was right in 84% of the pairs whose measurements differ by over 30%."}, {"for": ["shear on (0 0 1) along [0 1 0]", "shear on (0 0 1) along [1 0 0]", "shear on (0 0 1) along [1 1 0]"], "about": "The ideal strength is the first peak of the true stress against the engineering strain, along a path that keeps the cell's periodicity and the symmetry that the load leaves. It is an upper bound for a crystal with no defects, and real ones usually fail far below it. Each functional followed its own path in VASP 6.6.1 (a patched build). On the cases calculated so far, the main method missed its check against published measurements, most of them taken from abstracts or at second hand: a crystal's lowest limit in shear differed from the stress at an indenter's first pop-in by 38% (1.9 GPa) at the median of 22 crystals, and was the higher in 12, and the order was right in 83% of the pairs whose measurements differ by over 30%."}], "members": [{"member": "tension along [1 0 0]", "r2SCAN": 7.69, "PBEsol": 8.56, "RPBE": 5.61}, {"member": "tension along [1 1 0]", "r2SCAN": 18.0, "PBEsol": 18.0, "RPBE": 13.3}, {"member": "tension along [1 1 1]", "r2SCAN": 19.6, "PBEsol": 20.8, "RPBE": 17.7}, {"member": "shear on (0 0 1) along [0 1 0]", "r2SCAN": 11.6, "PBEsol": 11.1, "RPBE": 9.87}, {"member": "shear on (0 0 1) along [1 0 0]", "r2SCAN": 12.7, "PBEsol": 12.3, "RPBE": 10.8}, {"member": "shear on (0 0 1) along [1 1 0]", "r2SCAN": 15.7, "PBEsol": 16.1, "RPBE": 13.2}], "agreement": {"margin": 0.2, "all methods": {"on_each_member's_sign": {"agree": 6, "disagree": 0}, "on_each_pair's_order": {"agree": 14, "disagree": 0, "too_close_to_tell": 1}}, "PBEsol against r2SCAN": {"on_each_member's_sign": {"agree": 6, "disagree": 0}, "on_each_pair's_order": {"agree": 15, "disagree": 0}, "mean_difference": 0.262, "mean_absolute_difference_as_percent_of_the_mean_size": 4.0, "mean_absolute_difference_in_changes_between_members_as_percent_of_their_mean_size": 15.5}, "RPBE against r2SCAN": {"on_each_member's_sign": {"agree": 6, "disagree": 0}, "on_each_pair's_order": {"agree": 14, "disagree": 0, "too_close_to_tell": 1}, "mean_difference": -2.47, "mean_absolute_difference_as_percent_of_the_mean_size": 17.4, "mean_absolute_difference_in_changes_between_members_as_percent_of_their_mean_size": 20.6}}}, {"quantity": "the strain at the peak, in per cent", "methods_and_checks": [{"for": ["tension along [1 0 0]", "tension along [1 1 0]", "tension along [1 1 1]"], "about": "The ideal strength is the first peak of the true stress against the engineering strain, along a path that keeps the cell's periodicity and the symmetry that the load leaves. It is an upper bound for a crystal with no defects, and real ones usually fail far below it. Each functional followed its own path in VASP 6.6.1 (a patched build). On the cases calculated so far, the main method missed its check against published measurements, most of them taken from abstracts or at second hand: the limit in tension should be at least the strength of the best whiskers, nanowires and sheets, and was 2.4 times that at the median of 31 axes. But it was over 10% below in 5, mostly fcc metals along [1 1 0], whose measurements are themselves doubtful. Over all, the order was right in 84% of the pairs whose measurements differ by over 30%."}, {"for": ["shear on (0 0 1) along [0 1 0]", "shear on (0 0 1) along [1 0 0]", "shear on (0 0 1) along [1 1 0]"], "about": "The ideal strength is the first peak of the true stress against the engineering strain, along a path that keeps the cell's periodicity and the symmetry that the load leaves. It is an upper bound for a crystal with no defects, and real ones usually fail far below it. Each functional followed its own path in VASP 6.6.1 (a patched build). On the cases calculated so far, the main method missed its check against published measurements, most of them taken from abstracts or at second hand: a crystal's lowest limit in shear differed from the stress at an indenter's first pop-in by 38% (1.9 GPa) at the median of 22 crystals, and was the higher in 12, and the order was right in 83% of the pairs whose measurements differ by over 30%."}], "members": [{"member": "tension along [1 0 0]", "r2SCAN": 5.4, "PBEsol": 6.2, "RPBE": 5.0}, {"member": "tension along [1 1 0]", "r2SCAN": 11.1, "PBEsol": 11.2, "RPBE": 8.4}, {"member": "tension along [1 1 1]", "r2SCAN": 20.0, "PBEsol": 25.0, "RPBE": 22.5}, {"member": "shear on (0 0 1) along [0 1 0]", "r2SCAN": 15.7, "PBEsol": 15.8, "RPBE": 15.8}, {"member": "shear on (0 0 1) along [1 0 0]", "r2SCAN": 17.5, "PBEsol": 15.8, "RPBE": 15.8}, {"member": "shear on (0 0 1) along [1 1 0]", "r2SCAN": 21.0, "PBEsol": 21.0, "RPBE": 19.2}], "agreement": {"margin": 2.0, "all methods": {"on_each_member's_sign": {"agree": 6, "disagree": 0}, "on_each_pair's_order": {"agree": 13, "disagree": 0, "too_close_to_tell": 2}}, "PBEsol against r2SCAN": {"on_each_member's_sign": {"agree": 6, "disagree": 0}, "on_each_pair's_order": {"agree": 13, "disagree": 0, "too_close_to_tell": 2}, "mean_difference": 0.717, "mean_absolute_difference_as_percent_of_the_mean_size": 8.5, "mean_absolute_difference_in_changes_between_members_as_percent_of_their_mean_size": 33.7}, "RPBE against r2SCAN": {"on_each_member's_sign": {"agree": 6, "disagree": 0}, "on_each_pair's_order": {"agree": 13, "disagree": 0, "too_close_to_tell": 2}, "mean_difference": -0.667, "mean_absolute_difference_as_percent_of_the_mean_size": 10.1, "mean_absolute_difference_in_changes_between_members_as_percent_of_their_mean_size": 31.0}}}]}